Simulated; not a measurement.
{"formula": "Nb5In", "space_group": "Cmmm", "property": "Bader charges", "method": {"name": "r²SCAN, with Bader's analysis of the density", "program": "our DFT code", "known_error": "In our tests on over 100 crystals, our DFT code's and VASP's mean charges of an element differed by 0.01 e in the median, and by about 0.3 e at most, in perchlorates, where our DFT code's match a calculation with all the electrons."}, "notes": ["Sites are numbered by element in the order of the structure's list, and are given only where an element's atoms differ by 0.05 e or more.", "A Bader charge is not an oxidation state: in a salt it's usually smaller, and in an alloy it also counts how the atoms share the space.", "Our own script averages the atoms' charges, and gives any maximum of the density on a bond between two like atoms of a non-metal or metalloid to those atoms.", "Electrons between the atoms, as in an electride, count as an atom's unless the density has a maximum there."], "values": {"mean_charges_e": {"Nb": 0.14, "In": -0.71}, "charges_of_unlike_sites_e": {"Nb1": 0.27, "Nb2": 0.17, "Nb3": 0.05}, "mean_basin_volumes_Å3": {"Nb": 18.0, "In": 21.1}}, "structure": {"cell": {"a": 4.664, "b": 13.725, "c": 3.465}, "sites": [["Nb", "2a", 0, 0, 0], ["Nb", "4i", 0, 0.3234, 0], ["Nb", "4j", 0, 0.1615, 0.5], ["In", "2c", 0.5, 0, 0.5]], "relaxed_in": "r²SCAN", "starting_structure": "a guess, made by putting other elements into a known structure and scaling its cell"}, "ground_state": {"method": "r²SCAN", "program": "our DFT code", "energy_above_hull_meV_per_atom": 8, "magnetic_order": "none"}, "run_times": {"this_property": ["Our DFT code, r²SCAN single point with Bader charges (6 atoms, 768 k-points): 41 s on 4 vCPUs (Intel Xeon)."]}}